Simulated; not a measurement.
{"series": "Adsorption of the hydrides of Ge, As, Se and Br on Si(110), with one H on each top Si atom", "what_changes": "the element", "about": "These values are gathered from the members' own records, and the series may have further members that aren't given here. A pair of members is compared in the methods that have both. The methods disagree on it if two put it in opposite orders, each by more than any stated margin, and it's otherwise too close to tell if one is within that margin. Signs are counted likewise. A percentage is null where the mean size is within the margin. Agreement between methods doesn't show that they're right.", "quantities": [{"quantity": "adsorption energy, in eV", "methods_and_checks": ["Plane-wave PAW DFT, with one adsorbate in a periodic slab's cell. A learned potential proposed the poses, r²SCAN+rVV10 relaxed the best, and the other functionals took its lowest structure, which they relaxed again on metals and left as it was elsewhere, so another form may be lower in them. Each value is for the lowest structure found in which the adsorbate stays whole, counted from the clean slab and the free adsorbate, and is negative for binding. A member that reacted in every start, or in effect in its lowest structure, is missing. Reactions weren't searched for and no barrier was calculated, so a member with no remark on a lower product may be only metastable too. Members can also differ in their cell, as each one's coverage shows, and unlike surfaces in their slab's thickness and in how fully they're ended."], "members": [{"member": "GeH4", "note": "0.8 per nm²; no bond to the surface; its class is unchecked against measurements", "r²SCAN+rVV10": -0.15, "rev-vdW-DF2": -0.15, "RPBE-D3": -0.15, "HSE06-D3": -0.22, "ωB97M-V": -0.2}, {"member": "AsH3", "note": "0.8 per nm²; no bond to the surface; its class is unchecked against measurements", "r²SCAN+rVV10": -0.14, "rev-vdW-DF2": -0.15, "RPBE-D3": -0.16, "HSE06-D3": -0.22, "ωB97M-V": -0.17}, {"member": "HBr", "note": "0.8 per nm²; no bond to the surface; its class is unchecked against measurements", "r²SCAN+rVV10": -0.15, "rev-vdW-DF2": -0.15, "RPBE-D3": -0.16, "HSE06-D3": -0.2, "ωB97M-V": -0.15}], "agreement": {"margin": 0.05, "all methods": {"on_each_member's_sign": {"agree": 3, "disagree": 0}, "on_each_pair's_order": {"agree": 0, "disagree": 0, "too_close_to_tell": 3}}, "rev-vdW-DF2 against r²SCAN+rVV10": {"on_each_member's_sign": {"agree": 3, "disagree": 0}, "on_each_pair's_order": {"agree": 0, "disagree": 0, "too_close_to_tell": 3}, "mean_difference": -0.00333, "mean_absolute_difference_as_percent_of_the_mean_size": 2.3, "mean_absolute_difference_in_changes_between_members_as_percent_of_their_mean_size": null}, "RPBE-D3 against r²SCAN+rVV10": {"on_each_member's_sign": {"agree": 3, "disagree": 0}, "on_each_pair's_order": {"agree": 0, "disagree": 0, "too_close_to_tell": 3}, "mean_difference": -0.01, "mean_absolute_difference_as_percent_of_the_mean_size": 6.8, "mean_absolute_difference_in_changes_between_members_as_percent_of_their_mean_size": null}, "HSE06-D3 against r²SCAN+rVV10": {"on_each_member's_sign": {"agree": 3, "disagree": 0}, "on_each_pair's_order": {"agree": 0, "disagree": 0, "too_close_to_tell": 3}, "mean_difference": -0.0667, "mean_absolute_difference_as_percent_of_the_mean_size": 45.5, "mean_absolute_difference_in_changes_between_members_as_percent_of_their_mean_size": null}, "ωB97M-V against r²SCAN+rVV10": {"on_each_member's_sign": {"agree": 3, "disagree": 0}, "on_each_pair's_order": {"agree": 0, "disagree": 0, "too_close_to_tell": 3}, "mean_difference": -0.0267, "mean_absolute_difference_as_percent_of_the_mean_size": 18.2, "mean_absolute_difference_in_changes_between_members_as_percent_of_their_mean_size": null}}}]}